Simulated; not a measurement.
{"series": "On bare bixbyite Y₂O₃(111), one Y atom takes 3 Cl and then one NMe₃ after another", "what_changes": "their number", "about": "These values are gathered from the members' own records, and the series may have further members that aren't given here. A pair of members is compared in the methods that have both. The methods disagree on it if two put it in opposite orders, each by more than any stated margin, and it's otherwise too close to tell if one is within that margin. Signs are counted likewise. A percentage is null where the mean size is within the margin. Agreement between methods doesn't show that they're right.", "quantities": [{"quantity": "the energy of the whole removal from this site, in eV", "methods_and_checks": ["A model of a step in thermal atomic layer etching. Materials and reagents are varied systematically, so this pair needn't be a known or workable etch. Each value is the energy of its equation's right side less the left, so a large positive one is a very unfavourable step. What isn't in square brackets is a gas. Each gas is the one written molecule, though some would condense or form dimers, as those of Al and Ga do strongly. Plane-wave PAW DFT, with no zero-point terms. Learned potentials proposed the structures, r²SCAN+rVV10 converged them, and any other method is a single point on those. RPBE has no dispersion term, so can put a state that dispersion binds, as it does a large adsorbed molecule, far too high. This sort of step hasn't been checked against measurements on surfaces. With two or more ligands on the atom, one search alone can miss a far lower form. "], "members": [{"member": "1", "note": "[surface] + 3 HCl + NMe₃ → [vacancy, 3 H] + YCl₃(NMe₃). Its own record lists a doubt.", "r²SCAN+rVV10": -1.95, "HSE06-D3(BJ)": -1.9, "rev-vdW-DF2": -1.74, "RPBE": -1.88, "ωB97M-V": -1.83}, {"member": "2", "note": "[surface] + 3 HCl + 2 NMe₃ → [vacancy, 3 H] + YCl₃(NMe₃)₂. Its own record lists a doubt.", "r²SCAN+rVV10": -3.28, "HSE06-D3(BJ)": -3.19, "rev-vdW-DF2": -2.94, "RPBE": -2.56, "ωB97M-V": -3.22}], "agreement": {"margin": 0.03, "all methods but RPBE": {"on_each_member's_sign": {"agree": 2, "disagree": 0}, "on_each_pair's_order": {"agree": 1, "disagree": 0}}, "all methods": {"on_each_member's_sign": {"agree": 2, "disagree": 0}, "on_each_pair's_order": {"agree": 1, "disagree": 0}}, "HSE06-D3(BJ) against r²SCAN+rVV10": {"on_each_member's_sign": {"agree": 2, "disagree": 0}, "on_each_pair's_order": {"agree": 1, "disagree": 0}, "mean_difference": 0.07, "mean_absolute_difference_as_percent_of_the_mean_size": 2.7, "mean_absolute_difference_in_changes_between_members_as_percent_of_their_mean_size": 3.0}, "rev-vdW-DF2 against r²SCAN+rVV10": {"on_each_member's_sign": {"agree": 2, "disagree": 0}, "on_each_pair's_order": {"agree": 1, "disagree": 0}, "mean_difference": 0.275, "mean_absolute_difference_as_percent_of_the_mean_size": 10.5, "mean_absolute_difference_in_changes_between_members_as_percent_of_their_mean_size": 9.8}, "ωB97M-V against r²SCAN+rVV10": {"on_each_member's_sign": {"agree": 2, "disagree": 0}, "on_each_pair's_order": {"agree": 1, "disagree": 0}, "mean_difference": 0.09, "mean_absolute_difference_as_percent_of_the_mean_size": 3.4, "mean_absolute_difference_in_changes_between_members_as_percent_of_their_mean_size": 4.5}, "RPBE against r²SCAN+rVV10": {"on_each_member's_sign": {"agree": 2, "disagree": 0}, "on_each_pair's_order": {"agree": 1, "disagree": 0}, "mean_difference": 0.395, "mean_absolute_difference_as_percent_of_the_mean_size": 15.1, "mean_absolute_difference_in_changes_between_members_as_percent_of_their_mean_size": 48.9}}}, {"quantity": "the energy of the whole removal from the bulk crystal, in eV", "methods_and_checks": ["A model of a step in thermal atomic layer etching. Materials and reagents are varied systematically, so this pair needn't be a known or workable etch. Each value is the energy of its equation's right side less the left, so a large positive one is a very unfavourable step. What isn't in square brackets is a gas. Each gas is the one written molecule, though some would condense or form dimers, as those of Al and Ga do strongly. Plane-wave PAW DFT, with no zero-point terms. Learned potentials proposed the structures, r²SCAN+rVV10 converged them, and any other method is a single point on those. RPBE has no dispersion term, so can put a state that dispersion binds, as it does a large adsorbed molecule, far too high. This sort of step hasn't been checked against measurements on surfaces. With two or more ligands on the atom, one search alone can miss a far lower form. "], "members": [{"member": "1", "note": "[Y's share of the crystal] + 3 HCl + NMe₃ → YCl₃(NMe₃) + 1.5 H₂O. Its own record lists a doubt.", "r²SCAN+rVV10": -0.54, "HSE06-D3(BJ)": -0.5, "rev-vdW-DF2": -0.49, "RPBE": -1.0, "ωB97M-V": -0.45}, {"member": "2", "note": "[Y's share of the crystal] + 3 HCl + 2 NMe₃ → YCl₃(NMe₃)₂ + 1.5 H₂O. Its own record lists a doubt.", "r²SCAN+rVV10": -1.87, "HSE06-D3(BJ)": -1.79, "rev-vdW-DF2": -1.7, "RPBE": -1.68, "ωB97M-V": -1.84}], "agreement": {"margin": 0.03, "all methods but RPBE": {"on_each_member's_sign": {"agree": 2, "disagree": 0}, "on_each_pair's_order": {"agree": 1, "disagree": 0}}, "all methods": {"on_each_member's_sign": {"agree": 2, "disagree": 0}, "on_each_pair's_order": {"agree": 1, "disagree": 0}}, "HSE06-D3(BJ) against r²SCAN+rVV10": {"on_each_member's_sign": {"agree": 2, "disagree": 0}, "on_each_pair's_order": {"agree": 1, "disagree": 0}, "mean_difference": 0.06, "mean_absolute_difference_as_percent_of_the_mean_size": 5.0, "mean_absolute_difference_in_changes_between_members_as_percent_of_their_mean_size": 3.0}, "rev-vdW-DF2 against r²SCAN+rVV10": {"on_each_member's_sign": {"agree": 2, "disagree": 0}, "on_each_pair's_order": {"agree": 1, "disagree": 0}, "mean_difference": 0.11, "mean_absolute_difference_as_percent_of_the_mean_size": 9.1, "mean_absolute_difference_in_changes_between_members_as_percent_of_their_mean_size": 9.0}, "ωB97M-V against r²SCAN+rVV10": {"on_each_member's_sign": {"agree": 2, "disagree": 0}, "on_each_pair's_order": {"agree": 1, "disagree": 0}, "mean_difference": 0.06, "mean_absolute_difference_as_percent_of_the_mean_size": 5.0, "mean_absolute_difference_in_changes_between_members_as_percent_of_their_mean_size": 4.5}, "RPBE against r²SCAN+rVV10": {"on_each_member's_sign": {"agree": 2, "disagree": 0}, "on_each_pair's_order": {"agree": 1, "disagree": 0}, "mean_difference": -0.135, "mean_absolute_difference_as_percent_of_the_mean_size": 27.0, "mean_absolute_difference_in_changes_between_members_as_percent_of_their_mean_size": 48.9}}}]}